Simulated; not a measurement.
{"material": "P6₃/mmc Ta₄AlC₃(0001) on Pnma GdGaO₃(110)", "family": "metals on semiconductors and insulators", "design": {"substrate": "GdGaO3", "film": "Ta4AlC3", "fit": 1}, "method": "One abrupt interface between two stoichiometric slabs in vacuum, at 0 K, with the film strained to the substrate. Indices are on the axes of each space group's standard setting. Each crystal was relaxed beforehand in r²SCAN+rVV10 in VASP. The learned potential PET-MAD ranked its faces and endings, and with D3 chose the arrangement, and but for magnetic metals and some other magnets set the film's thinning and inner displacements and each slab's far face, which DFT holds as they are. r²SCAN+rVV10 in our DFT code (PAW, 480 eV, dipole correction) relaxed up to 6 Å on each side of the interface, and the same atoms of each slab alone, for up to three pairs of endings. The values are those of the pair with the highest work of separation less the cost of its two cuts, which is the potential's less what the bare slabs gain in DFT. Band edges are those of the unstrained bulk crystals in HSE06, plus any spin–orbit shift from r²SCAN in VASP, lined up by the atoms' potentials in each slab's middle, and followed to the interface along any field there.", "check_against_measurements": {"summary": "The barriers were compared with published measurements on 249 pairs, whatever face was measured and with a pair's two barriers related by its measured gap, and were 0.45 eV off for electrons and 0.53 for holes (root mean square), with the largest misses on wide gaps. Their differences between two substrates under one metal beat predicting none, though for electrons only narrowly without the gaps of over 5 eV, but those between two metals on one substrate didn't: they were 0.44 eV off against 0.38, though 70% of those measured at 0.2 eV or more had the right sign. The works were compared with those of 62 pairs, mostly from liquid drops on ceramics or glass and then raised by 28% (the median by which the solid metals' calculated surface energies exceed their liquids' measured surface tensions), and were 0.76 J/m² too high on average, most of all on nitrides, SiC and diamond, and their differences were worse than predicting none (1.04 against 0.54 J/m²). The dipole is unchecked. Where two metals' barriers were calculated to differ by 0.65 eV or more, the measured difference was typically a third of that, so a ranking of metals is the calculation's, and may not hold in real contacts. The 25 electron barriers that were calculated at 0.6 eV or less, with 1.5 eV or more for holes, were 0.5 eV too low on average. About a fifth of the library was added after this comparison: most of its magnets, ordered alloys and semimetals, every crystal of over 24 atoms, and those with Pr, Nd or a noble gas. Eleven electron barriers with those metals, seven of them Cr's, were then 0.77 eV off, or 0.43 without Cr on BN, which was 2.2 eV too low. Three more were stopped unfinished.", "properties": {"electron barrier": {"bar": "missed, with an error in a change of substrate of 0.63 eV, against a bar of 0.40 and 1.31 for predicting no change", "least_change_taken_as_resolved": "0.65 eV"}, "hole barrier": {"bar": "missed, with an error in a change of substrate of 0.80 eV, against a bar of 0.40 and 1.71 for predicting no change", "least_change_taken_as_resolved": "0.8 eV"}}, "failed": {"a barrier's change between two metals on one substrate": "an error of 0.44 eV, against a bar of 0.40 and 0.38 for predicting no change", "work of separation": "an error in a change of 1.04 J/m², against a bar of 0.45 and 0.54 for predicting no change"}}, "known_limit": "Against measurements of liquid metals on crystals with a gap, this method's works of separation did worse than predicting no change. They are those of ideal, clean faces, and can be many times the measured ones, above all on diamond, SiC and nitrides. Where our DFT code holds a lanthanide's 4f shell in the core, it uses pslibrary's PAW files with an added f projector. That projector was set by agreement with VASP, so a repeat in VASP isn't wholly independent.", "warnings": ["The 4f electrons of Gd are held in the core, as for a trivalent atom, by pslibrary's PAW files with an added f projector that was set by agreement with VASP.", "Nothing tests how far the two crystals would react in time, or whether this interface could be grown. Other faces, endings or oxygen contents can give very different values."], "caution": "Some of these results are doubtful; see the notes after them.", "substrate": {"formula": "GdGaO3", "space_group": "Pnma", "lattice_lengths_A": [5.528, 7.578, 5.285], "face": "(110)", "cells_in_the_ending": 1, "outer_planes_before_relaxing": "GdO, O at 0.4 Å, O at 0.7 Å, Ga₂ at 1.4 Å (the cut goes through a plane of Gd₂O₄, and leaves it partly filled, with GdO₂)", "on_the_relaxed_bare_face": "each element's outermost atom lies at a depth of 0.0 Å for Gd, 0.0 Å for O and 1.2 Å for Ga", "hse06_gap_eV": 5.82, "r2scan_rvv10_gap_without_spin_orbit_coupling_eV": 4.77, "spin_orbit_coupling_included": true, "bare_ionisation_energy_eV": 6.69, "bare_electron_affinity_eV": 0.87}, "film": {"formula": "Ta4AlC3", "space_group": "P6_3/mmc", "lattice_lengths_A": [3.118, 3.118, 24.13], "face": "(0001)", "cells_in_the_ending": 1, "outer_planes_before_relaxing": "Ta, C at 1.2 Å, Ta at 2.5 Å", "on_the_relaxed_bare_face": "each element's outermost atom lies at a depth of 0.0 Å for Ta, 1.2 Å for C and 9.8 Å for Al", "note": "The lattice lengths are the unstrained crystal's, and the bare levels the strained film's.", "bare_work_function_eV": 4.92}, "fit": "6 cells of Ta₄AlC₃(0001) on 1 of GdGaO₃(110), with [1-100] along [001], in 49.6 Å² and 138 atoms; the film is strained by +0.3% and −2.1% in the plane and +1.1% along its normal", "values": {"electron_barrier_eV": 2.04, "hole_barrier_eV": 3.78, "work_of_separation_J_per_m2": 2.59, "shortest_distance_across_A": 2.04, "interface_dipole_eV": 2.01}, "standard_errors": {}, "definitions": {"electron_barrier_eV": "The substrate's conduction edge less the Fermi level.", "hole_barrier_eV": "The Fermi level less the substrate's valence edge.", "work_of_separation_J_per_m2": "The energy to part the interface into two relaxed slabs, with the film still strained.", "shortest_distance_across_A": "The shortest distance between an atom of the substrate and one of the film.", "interface_dipole_eV": "How far joining raises the film's levels against the substrate's, from where a common vacuum level puts them."}, "search": ["the learned potential PET-MAD, with D3's dispersion, relaxed 64 placings of 4 pairs of endings, and has a work of separation of 2.90 J/m² for this one", "GdGaO₃ ends, before relaxing and in one cell of its face, in GdO, O at 0.4 Å, O at 0.7 Å, Ga₂ at 1.4 Å (the cut goes through a plane of Gd₂O₄, and leaves it partly filled, with GdO₂)", "Ta₄AlC₃ ends, before relaxing and in one cell of its face, in Ta, C at 1.2 Å, Ta at 2.5 Å", "the potential has no spin, and was given Y in place of Gd"], "other_endings": ["in the same DFT with Ta₄AlC₃ ending in Al, Ta at 2.2 Å, which ranks 0.09 J/m² behind: electron barrier 2.44 eV, hole barrier 3.38 eV, dipole +1.13 eV and work of separation 2.53 J/m², with a bare work function of 4.44 eV for Ta₄AlC₃ and Al–O nearest across (its joined cell's furthest atom, of Gd, moved 0.85 Å)", "in the same DFT with GdGaO₃ ending in O₂, GdO at 0.5 Å, Ga₂ at 1.3 Å, GdO at 2.0 Å (the cut goes through a plane of GdO₄, and leaves it partly filled, with O₂), which ranks 0.30 J/m² behind: electron barrier 2.15 eV, hole barrier 3.67 eV, dipole +0.71 eV and work of separation 2.23 J/m², with a bare ionisation energy of 7.89 eV for GdGaO₃ and Ta–O nearest across (its joined cell's furthest atom, of Ga, moved 1.09 Å; less sure, for the start of a reaction or of mixing)"], "bonding": "shortest distance across 2.04 Å (Ta–O, the film's atom first); contacts within 1.17 times their covalent radii and 0.7 Å of both atoms' shortest: Ta–O 12.1 per nm² at 2.04–2.39 Å, Ta–Ga 6.1 per nm² at 2.70–2.79 Å", "structure": {"cell_A": [[5.285, 0.0, 0.0], [0.0, 9.381, 0.0], [0.0, 0.0, 44.8]], "symbols": "Gd O O O Ga Ga O Gd O O O O Gd O Ga Ga O Gd O O O O Gd O Ga Ga O Gd O O O O Gd O Ga Ga O Gd O O O O Gd O Ga Ga O Gd O O O O Gd O Ga Ga O Gd O O O O Gd O Ga Ga O Gd O O O O Gd O Ga Ga O Gd O O O O Gd O Ga Ga O O O Gd Al Ta C Ta C Ta C Ta Al Ta C Ta C Ta C Ta Al Ta C Ta C Ta C Ta Al Ta C Ta C Ta C Ta Al Ta C Ta C Ta C Ta Al Ta C Ta C Ta C Ta", "substrate_atoms": 90, "positions_from_the_learned_potential_A": [[2.75, 2.22, 6.59], [2.02, 0.13, 6.62], [4.97, 2.17, 6.71], [3.38, 4.31, 7.05], [5.04, 3.76, 7.76], [2.6, 8.36, 7.87], [1.68, 2.62, 8.41], [0.22, 0.82, 8.5], [0.53, 5.26, 8.53], [3.53, 7.03, 8.75], [1.02, 8.11, 8.88], [3.36, 0.39, 8.97], [2.63, 4.95, 9.04], [4.31, 2.94, 9.34], [2.7, 2.01, 9.98], [5.24, 6.72, 9.73], [1.1, 1.03, 10.57], [2.55, 8.4, 10.78], [2.1, 3.65, 10.88], [4.23, 5.41, 10.93], [1.56, 6.37, 10.99], [4.72, 8.11, 11.15], [5.21, 3.39, 11.33], [3.7, 1.38, 11.52], [0.0, 0.39, 12.1], [2.64, 5.08, 12.1], [1.6, 8.81, 12.76], [0.09, 6.82, 12.93], [0.53, 2.02, 13.08], [3.69, 3.79, 13.21], [1.05, 4.75, 13.22], [3.17, 6.52, 13.35], [2.73, 1.72, 13.5], [4.24, 9.11, 13.67], [2.64, 8.15, 14.33], [0.0, 3.46, 14.33], [1.05, 7.18, 14.99], [2.55, 5.19, 15.17], [2.12, 0.39, 15.31], [4.24, 2.16, 15.44], [1.6, 3.12, 15.45], [4.76, 4.89, 15.58], [5.2, 0.09, 15.73], [3.69, 7.48, 15.9], [0.0, 6.52, 16.56], [2.64, 1.83, 16.56], [1.6, 5.55, 17.23], [0.09, 3.56, 17.4], [0.53, 8.14, 17.55], [3.69, 0.53, 17.67], [1.05, 1.49, 17.69], [3.17, 3.26, 17.81], [2.73, 7.84, 17.96], [4.24, 5.86, 18.14], [2.64, 4.89, 18.8], [0.0, 0.2, 18.8], [1.05, 3.92, 19.46], [2.55, 1.93, 19.63], [2.12, 6.52, 19.78], [4.24, 8.28, 19.91], [1.6, 9.24, 19.92], [4.76, 1.63, 20.05], [5.2, 6.21, 20.19], [3.69, 4.23, 20.37], [5.27, 3.27, 20.98], [2.66, 7.97, 20.97], [1.63, 2.31, 21.58], [0.16, 0.34, 21.93], [0.45, 4.83, 22.08], [3.66, 6.67, 22.11], [1.05, 7.66, 22.11], [3.3, 9.38, 22.21], [2.67, 4.68, 22.51], [4.44, 2.5, 22.77], [2.73, 1.68, 22.93], [5.2, 6.5, 23.29], [1.55, 0.62, 23.96], [2.45, 7.92, 24.01], [2.23, 3.11, 24.14], [4.02, 5.33, 24.36], [1.44, 5.88, 24.22], [4.7, 8.04, 24.32], [0.19, 3.69, 24.57], [4.45, 0.56, 26.32], [5.11, 8.09, 26.11], [3.41, 5.38, 26.15], [1.81, 8.5, 26.17], [1.16, 3.29, 27.0], [3.96, 3.35, 26.2], [2.55, 1.52, 25.83], [5.26, 5.11, 38.21], [4.38, 3.55, 36.0], [0.86, 3.55, 34.79], [5.27, 5.11, 33.49], [4.4, 3.56, 32.18], [0.89, 3.58, 30.87], [0.03, 5.11, 29.5], [4.52, 3.54, 28.16], [5.26, 8.24, 38.21], [4.38, 6.68, 36.0], [0.86, 6.68, 34.79], [5.27, 8.24, 33.49], [4.43, 6.68, 32.17], [0.92, 6.67, 30.78], [0.04, 8.23, 29.52], [4.45, 6.67, 28.3], [2.61, 6.67, 38.21], [1.73, 5.12, 36.0], [3.51, 5.11, 34.79], [2.63, 6.68, 33.49], [1.77, 5.12, 32.17], [3.56, 5.13, 30.81], [2.68, 6.69, 29.46], [1.82, 5.04, 28.32], [5.26, 1.98, 38.21], [4.38, 0.42, 36.0], [0.86, 0.42, 34.79], [5.27, 1.99, 33.49], [4.4, 0.41, 32.18], [0.88, 0.39, 30.85], [5.25, 2.0, 29.57], [4.41, 0.43, 28.33], [2.61, 0.42, 38.21], [1.73, 8.24, 36.0], [3.51, 8.24, 34.79], [2.63, 0.42, 33.49], [1.77, 8.22, 32.17], [3.54, 8.21, 30.8], [2.66, 0.39, 29.59], [1.8, 8.29, 28.19], [2.61, 3.55, 38.21], [1.73, 1.99, 36.0], [3.51, 1.99, 34.79], [2.63, 3.55, 33.49], [1.75, 1.98, 32.19], [3.54, 1.99, 30.86], [2.72, 3.59, 29.56], [1.77, 2.04, 28.58]], "relaxed_positions_A": [[2.75, 2.22, 6.59], [2.02, 0.13, 6.62], [4.97, 2.17, 6.71], [3.38, 4.31, 7.05], [5.04, 3.76, 7.76], [2.6, 8.36, 7.87], [1.68, 2.62, 8.41], [0.22, 0.82, 8.5], [0.53, 5.26, 8.53], [3.53, 7.03, 8.75], [1.02, 8.11, 8.88], [3.36, 0.39, 8.97], [2.63, 4.95, 9.04], [4.31, 2.94, 9.34], [2.7, 2.01, 9.98], [5.24, 6.72, 9.73], [1.1, 1.03, 10.57], [2.55, 8.4, 10.78], [2.1, 3.65, 10.88], [4.23, 5.41, 10.93], [1.56, 6.37, 10.99], [4.72, 8.11, 11.15], [5.21, 3.39, 11.33], [3.7, 1.38, 11.52], [0.0, 0.39, 12.1], [2.64, 5.08, 12.1], [1.6, 8.81, 12.76], [0.09, 6.82, 12.93], [0.53, 2.02, 13.08], [3.69, 3.79, 13.21], [1.05, 4.75, 13.22], [3.17, 6.52, 13.35], [2.73, 1.72, 13.5], [4.24, 9.11, 13.67], [2.64, 8.15, 14.33], [0.0, 3.46, 14.33], [1.05, 7.18, 14.99], [2.55, 5.19, 15.17], [2.12, 0.39, 15.31], [4.24, 2.16, 15.44], [1.6, 3.12, 15.45], [4.76, 4.89, 15.58], [5.2, 0.09, 15.73], [3.69, 7.48, 15.9], [0.0, 6.52, 16.56], [2.64, 1.83, 16.56], [1.6, 5.55, 17.23], [0.09, 3.56, 17.4], [0.53, 8.14, 17.55], [3.69, 0.53, 17.67], [1.05, 1.49, 17.69], [3.17, 3.26, 17.81], [2.73, 7.84, 17.96], [4.24, 5.86, 18.14], [2.64, 4.89, 18.8], [0.0, 0.2, 18.8], [1.05, 3.92, 19.46], [2.55, 1.93, 19.63], [2.12, 6.52, 19.78], [4.24, 8.28, 19.91], [1.6, 9.24, 19.92], [4.76, 1.63, 20.05], [5.2, 6.21, 20.19], [3.69, 4.23, 20.37], [5.26, 3.27, 21.01], [2.66, 7.98, 20.99], [1.61, 2.33, 21.6], [0.16, 0.32, 21.98], [0.41, 4.82, 22.1], [3.67, 6.7, 22.1], [1.06, 7.62, 22.11], [3.25, 9.39, 22.21], [2.66, 4.68, 22.51], [4.42, 2.51, 22.76], [2.7, 1.69, 22.95], [5.19, 6.5, 23.3], [1.53, 0.62, 23.97], [2.46, 7.88, 24.07], [2.25, 3.12, 24.17], [3.98, 5.39, 24.37], [1.4, 5.85, 24.25], [4.74, 8.08, 24.32], [0.17, 3.71, 24.6], [4.45, 0.61, 26.34], [5.12, 8.14, 26.16], [3.45, 5.41, 26.2], [1.79, 8.53, 26.21], [1.17, 3.27, 27.01], [3.94, 3.46, 26.31], [2.51, 1.53, 25.86], [5.24, 5.13, 38.27], [4.36, 3.57, 36.06], [0.84, 3.57, 34.85], [5.25, 5.14, 33.56], [4.39, 3.58, 32.24], [0.87, 3.57, 30.92], [-0.02, 5.12, 29.57], [4.46, 3.56, 28.3], [5.24, 8.26, 38.27], [4.36, 6.7, 36.06], [0.84, 6.7, 34.85], [5.25, 8.26, 33.56], [4.39, 6.7, 32.23], [0.89, 6.7, 30.84], [0.01, 8.27, 29.6], [4.41, 6.72, 28.37], [2.59, 6.7, 38.27], [1.71, 5.14, 36.06], [3.49, 5.14, 34.85], [2.61, 6.7, 33.56], [1.75, 5.14, 32.23], [3.52, 5.12, 30.87], [2.63, 6.71, 29.52], [1.76, 5.08, 28.4], [5.24, 2.01, 38.27], [4.36, 0.45, 36.06], [0.84, 0.45, 34.85], [5.25, 2.01, 33.56], [4.38, 0.43, 32.24], [0.86, 0.42, 30.9], [5.22, 1.99, 29.61], [4.37, 0.45, 28.37], [2.59, 0.44, 38.27], [1.71, 8.26, 36.06], [3.49, 8.26, 34.85], [2.61, 0.44, 33.56], [1.74, 8.25, 32.23], [3.5, 8.23, 30.86], [2.64, 0.42, 29.64], [1.76, 8.31, 28.28], [2.59, 3.57, 38.27], [1.71, 2.01, 36.06], [3.49, 2.01, 34.85], [2.61, 3.57, 33.56], [1.73, 2.01, 32.25], [3.53, 2.02, 30.91], [2.68, 3.6, 29.6], [1.73, 2.06, 28.6]], "largest_force_eV_per_A": 0.042}, "notes_on_the_results": {"warnings": ["GdGaO₃'s bare levels, and so the dipole, are those of its partly filled plane, and may be far from a real surface's. So may the line-up, where the crystals hardly bond.", "The joined cell has rearranged, moving an atom of O in GdGaO₃ by 1.8 Å, and another search could end elsewhere.", "The crystals have begun to react or mix, and the values include that. These atoms have lost at least half of their shortest bonds to their own crystal, and are bonded to the other: 2 O of GdGaO₃ (from Ga to Ta) and 1 Ga of GdGaO₃ (from O to Ta)."]}, "run_times": ["structure search with the learned potential PET-MAD and D3 (138 atoms): 317 s on 16 vCPUs (Intel Xeon).", "r²SCAN+rVV10 potentials and edges of a bulk crystal in our DFT code (20 atoms): 6 s on 16 vCPUs (AMD EPYC).", "HSE06 band edges of a bulk crystal in our DFT code (20 atoms): 21 s on 60 vCPUs (AMD EPYC).", "r²SCAN+rVV10 relaxation of a slab in our DFT code, 5 runs (90 to 138 atoms): 263 to 1,816 s each on 16 vCPUs (AMD EPYC).", "r²SCAN+rVV10 single point of a slab in our DFT code, 5 runs (90 to 138 atoms): 227 to 1,779 s each on 16 vCPUs (AMD EPYC, Intel Xeon).", "r²SCAN+rVV10 relaxation of a slab in our DFT code, 2 runs (48 atoms): 31 to 92 s each on 16 vCPUs (AMD EPYC, Intel Xeon).", "r²SCAN+rVV10 single point of a slab in our DFT code, 2 runs (48 atoms): 20 to 47 s each on 16 vCPUs (AMD EPYC, Intel Xeon)."]}